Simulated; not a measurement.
{"formula": "SrGaF5", "space_group": "P2_12_12_1", "property": "Bader charges", "method": {"name": "r²SCAN, with Bader's analysis of the density", "program": "our DFT code", "known_error": "In our tests on over 100 crystals, our DFT code's and VASP's mean charges of an element differed by 0.01 e in the median, and by about 0.3 e at most, in perchlorates, where our DFT code's match a calculation with all the electrons."}, "notes": ["A Bader charge is not an oxidation state: in a salt it's usually smaller, and in an alloy it also counts how the atoms share the space.", "Our own script averages the atoms' charges, and gives any maximum of the density on a bond between two like atoms of a non-metal or metalloid to those atoms.", "The remaining notes are on the crystal's structure and ground state.", "The gap of a halide in r²SCAN is typically 25 to 35% too narrow, by our tests."], "structure": {"cell": {"a": 4.999, "b": 5.457, "c": 13.466}, "sites": [["Sr", "4a", 0.2445, 0.1486, 0.1571], ["Ga", "4a", 0.1881, 0.1407, 0.4101], ["F", "4a", 0.0363, 0.8708, 0.4707], ["F", "4a", 0.061, 0.8555, 0.018], ["F", "4a", 0.0707, 0.64, 0.1921], ["F", "4a", 0.099, 0.0503, 0.8263], ["F", "4a", 0.1705, 0.5786, 0.8547]], "relaxed_in": "r²SCAN", "starting_structure": "a guess, made by putting other elements into another crystal's structure, and relaxing or resizing it with learned potentials"}, "values": {"mean_charges_e": {"Sr": 1.77, "Ga": 2.19, "F": -0.79}, "mean_basin_volumes_Å3": {"Sr": 16.8, "Ga": 6.4, "F": 13.7}}, "ground_state": {"method": "r²SCAN", "program": "our DFT code", "energy_above_hull_meV_per_atom": 16, "magnetic_order": "none"}, "notes_on_the_results": {"notes": ["The remaining notes are on the crystal's structure and ground state.", "The crystal lies 16 meV per atom above another structure of this formula, one built by analogy with a form of SrAlF₅, in space group P2_1/c."]}, "run_times": {"this_property": ["Our DFT code, r²SCAN single point with Bader charges (28 atoms, 100 k-points): 20 s on 16 vCPUs (Intel Xeon)."]}}